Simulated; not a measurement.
{"series": "added HF, on bare wurtzite ZnO(10-10)", "what_changes": "the coverage", "about": "These values are gathered from the members' own records, and the series may have further members that aren't given here. A pair of members is compared in the methods that have both. The methods disagree on it if two put it in opposite orders, each by more than any stated margin, and it's otherwise too close to tell if one is within that margin. Signs are counted likewise. A percentage is null where the mean size is within the margin. Agreement between methods doesn't show that they're right.", "quantities": [{"quantity": "the mean energy of HF(g) → HF(surface, split or whole), in eV", "methods_and_checks": ["r²SCAN+rVV10, on the lowest structures that a search on learned potentials and DFT's relaxations found. A mean or a change counts from the starting surface. RPBE, rev-vdW-DF2 and HSE06 are single points on the r²SCAN+rVV10 structures and lattice, and of those only rev-vdW-DF2 has dispersion. The cell keeps the untreated lattice, so a modified layer can be strained. Energies have no zero-point, thermal or spin–orbit terms, and none is a barrier. These values haven't been checked against measurements."], "members": [{"member": "0.7 per nm², or 1/8 for each (1×1) cell of the unreconstructed face", "note": "The added atoms lie on the surface, and break none of its back bonds. Still whole: 0 of the 1 HF.", "r²SCAN+rVV10": -1.54, "RPBE": -1.09, "rev-vdW-DF2": -1.32, "HSE06": -1.33}, {"member": "1.5 per nm², or 1/4 for each (1×1) cell of the unreconstructed face", "note": "The added atoms lie on the surface, and break none of its back bonds. Still whole: 0 of the 2 HF.", "r²SCAN+rVV10": -1.75, "RPBE": -1.3, "rev-vdW-DF2": -1.58, "HSE06": -1.61}, {"member": "3.0 per nm², or 1/2 for each (1×1) cell of the unreconstructed face", "note": "The added atoms lie on the surface, and break none of its back bonds. Still whole: 0 of the 4 HF.", "r²SCAN+rVV10": -1.73, "RPBE": -1.27, "rev-vdW-DF2": -1.55, "HSE06": -1.57}, {"member": "4.5 per nm², or 3/4 for each (1×1) cell of the unreconstructed face", "note": "Back bonds broken in the cell: 6. Added atoms that lie beneath a neighbour, other than H on N, O or a halogen: 0. Still whole: 0 of the 6 HF. New bonds among the surface's own atoms: 2 Zn–O. Formed, and still on the surface: 2 H₂O (2 bonded to an atom of the surface).", "r²SCAN+rVV10": -1.67, "RPBE": -1.2, "rev-vdW-DF2": -1.47, "HSE06": -1.48}, {"member": "6.0 per nm², or 1 for each (1×1) cell of the unreconstructed face", "note": "Back bonds broken in the cell: 6. Added atoms that lie beneath a neighbour, other than H on N, O or a halogen: 0. Still whole: 0 of the 8 HF. New bonds among the surface's own atoms: 2 Zn–O. A structure with no broken back bond, and no added atom beneath a neighbour, is within 0.01 eV for each added atom, which is too near to rank. Formed, and still on the surface: 2 H₂O (2 bonded to an atom of the surface).", "r²SCAN+rVV10": -1.59, "RPBE": -1.11, "rev-vdW-DF2": -1.4, "HSE06": -1.39}, {"member": "8.9 per nm², or 3/2 for each (1×1) cell of the unreconstructed face", "note": "Back bonds broken in the cell: 20. Added atoms that lie beneath a neighbour, other than H on N, O or a halogen: 0. Atoms other than H, N, O, S and halogens that lie over 1.2 Å from the starting places that they best match: 4 Zn (up to 3.7 Å; 4 lifted by over 1.5 Å, and at most 2.3). Still whole: 0 of the 12 HF. New bonds among the surface's own atoms: 8 Zn–O. Formed, and still on the surface: 4 H₂O (4 bonded to an atom of the surface).", "r²SCAN+rVV10": -1.44, "RPBE": -1.04, "rev-vdW-DF2": -1.26, "HSE06": -1.29}], "agreement": {"margin": 0.03, "all methods": {"on_each_member's_sign": {"agree": 6, "disagree": 0}, "on_each_pair's_order": {"agree": 13, "disagree": 0, "too_close_to_tell": 2}}, "RPBE against r²SCAN+rVV10": {"on_each_member's_sign": {"agree": 6, "disagree": 0}, "on_each_pair's_order": {"agree": 13, "disagree": 0, "too_close_to_tell": 2}, "mean_difference": 0.452, "mean_absolute_difference_as_percent_of_the_mean_size": 27.9, "mean_absolute_difference_in_changes_between_members_as_percent_of_their_mean_size": 21.4}, "rev-vdW-DF2 against r²SCAN+rVV10": {"on_each_member's_sign": {"agree": 6, "disagree": 0}, "on_each_pair's_order": {"agree": 14, "disagree": 0, "too_close_to_tell": 1}, "mean_difference": 0.19, "mean_absolute_difference_as_percent_of_the_mean_size": 11.7, "mean_absolute_difference_in_changes_between_members_as_percent_of_their_mean_size": 14.5}, "HSE06 against r²SCAN+rVV10": {"on_each_member's_sign": {"agree": 6, "disagree": 0}, "on_each_pair's_order": {"agree": 14, "disagree": 0, "too_close_to_tell": 1}, "mean_difference": 0.175, "mean_absolute_difference_as_percent_of_the_mean_size": 10.8, "mean_absolute_difference_in_changes_between_members_as_percent_of_their_mean_size": 24.1}}}, {"quantity": "the rise of the vacuum level over the slab's inside, in eV", "methods_and_checks": [{"for": ["0.7 per nm², or 1/8 for each (1×1) cell of the unreconstructed face", "1.5 per nm², or 1/4 for each (1×1) cell of the unreconstructed face", "3.0 per nm², or 1/2 for each (1×1) cell of the unreconstructed face"], "about": "r²SCAN+rVV10, on the lowest structures that a search on learned potentials and DFT's relaxations found. A mean or a change counts from the starting surface. RPBE, rev-vdW-DF2 and HSE06 are single points on the r²SCAN+rVV10 structures and lattice, and of those only rev-vdW-DF2 has dispersion. The cell keeps the untreated lattice, so a modified layer can be strained. Energies have no zero-point, thermal or spin–orbit terms, and none is a barrier. These values haven't been checked against measurements."}, {"for": ["4.5 per nm², or 3/4 for each (1×1) cell of the unreconstructed face", "6.0 per nm², or 1 for each (1×1) cell of the unreconstructed face", "8.9 per nm², or 3/2 for each (1×1) cell of the unreconstructed face"], "about": "r²SCAN+rVV10, on the lowest structures that a search on learned potentials and DFT's relaxations found. A mean or a change counts from the starting surface. RPBE, rev-vdW-DF2 and HSE06 are single points on the r²SCAN+rVV10 structures and lattice, and of those only rev-vdW-DF2 has dispersion. The cell keeps the untreated lattice, so a modified layer can be strained. Energies have no zero-point, thermal or spin–orbit terms, and none is a barrier. These values haven't been checked against measurements. A rebuilt layer's shift of levels depends on the structure that its search ended in, which all the methods share. In 76 such layers a second search moved it by a mean 22% (0.24 eV) in r²SCAN+rVV10, and by up to 2 eV, with a change of sign. It moved 78 plain overlayers' shifts by a mean 4%, and seven of those by 0.05 to 0.5 eV."}], "members": [{"member": "0.7 per nm², or 1/8 for each (1×1) cell of the unreconstructed face", "r²SCAN+rVV10": 0.04, "RPBE": 0.05, "rev-vdW-DF2": 0.04, "HSE06": 0.06}, {"member": "1.5 per nm², or 1/4 for each (1×1) cell of the unreconstructed face", "r²SCAN+rVV10": 0.58, "RPBE": 0.59, "rev-vdW-DF2": 0.56, "HSE06": 0.63}, {"member": "3.0 per nm², or 1/2 for each (1×1) cell of the unreconstructed face", "r²SCAN+rVV10": 1.13, "RPBE": 1.13, "rev-vdW-DF2": 1.08, "HSE06": 1.21}, {"member": "4.5 per nm², or 3/4 for each (1×1) cell of the unreconstructed face", "r²SCAN+rVV10": 0.81, "RPBE": 0.83, "rev-vdW-DF2": 0.77, "HSE06": 0.92}, {"member": "6.0 per nm², or 1 for each (1×1) cell of the unreconstructed face", "r²SCAN+rVV10": 0.83, "RPBE": 0.85, "rev-vdW-DF2": 0.77, "HSE06": 0.96}, {"member": "8.9 per nm², or 3/2 for each (1×1) cell of the unreconstructed face", "r²SCAN+rVV10": 0.61, "RPBE": 0.66, "rev-vdW-DF2": 0.57, "HSE06": 0.74}], "agreement": {"margin": 0.03, "all methods": {"on_each_member's_sign": {"agree": 6, "disagree": 0}, "on_each_pair's_order": {"agree": 13, "disagree": 0, "too_close_to_tell": 2}}, "RPBE against r²SCAN+rVV10": {"on_each_member's_sign": {"agree": 6, "disagree": 0}, "on_each_pair's_order": {"agree": 13, "disagree": 0, "too_close_to_tell": 2}, "mean_difference": 0.0183, "mean_absolute_difference_as_percent_of_the_mean_size": 2.7, "mean_absolute_difference_in_changes_between_members_as_percent_of_their_mean_size": 4.5}, "rev-vdW-DF2 against r²SCAN+rVV10": {"on_each_member's_sign": {"agree": 6, "disagree": 0}, "on_each_pair's_order": {"agree": 13, "disagree": 0, "too_close_to_tell": 2}, "mean_difference": -0.035, "mean_absolute_difference_as_percent_of_the_mean_size": 5.2, "mean_absolute_difference_in_changes_between_members_as_percent_of_their_mean_size": 6.1}, "HSE06 against r²SCAN+rVV10": {"on_each_member's_sign": {"agree": 6, "disagree": 0}, "on_each_pair's_order": {"agree": 13, "disagree": 0, "too_close_to_tell": 2}, "mean_difference": 0.0867, "mean_absolute_difference_as_percent_of_the_mean_size": 13.0, "mean_absolute_difference_in_changes_between_members_as_percent_of_their_mean_size": 12.8}}}, {"quantity": "the energy to take off ZnF₂(g), in eV", "methods_and_checks": ["r²SCAN+rVV10. Each value is one local removal from the lowest structure that a search found, with ligands from within 5 Å. What stays behind was only relaxed, so a value is an upper bound, and can jump by several eV between members with the atom that was within reach and how well its hole heals. All the methods share those structures, so their agreement doesn't make such a jump a trend in etching. None has been checked against a measurement. RPBE, rev-vdW-DF2 and HSE06 are single points on the r²SCAN+rVV10 structures and lattice, and of those only rev-vdW-DF2 has dispersion. The cell keeps the untreated lattice, so a modified layer can be strained. Energies have no zero-point, thermal or spin–orbit terms, and none is a barrier."], "members": [{"member": "1.5 per nm², or 1/4 for each (1×1) cell of the unreconstructed face", "note": "Bonds cut: 3 Zn–O and 1 Zn–F. It had 1 of its 2 ligands, and took 1 from other atoms.", "r²SCAN+rVV10": 3.83, "RPBE": 2.26, "rev-vdW-DF2": 3.26, "HSE06": 3.24}, {"member": "3.0 per nm², or 1/2 for each (1×1) cell of the unreconstructed face", "note": "Bonds cut: 3 Zn–O and 1 Zn–F. It had 1 of its 2 ligands, and took 1 from other atoms.", "r²SCAN+rVV10": 3.72, "RPBE": 2.16, "rev-vdW-DF2": 3.16, "HSE06": 3.11}, {"member": "4.5 per nm², or 3/4 for each (1×1) cell of the unreconstructed face", "note": "Bonds cut: 2 Zn–O and 2 Zn–F. It had 2 of its 2 ligands already.", "r²SCAN+rVV10": 4.76, "RPBE": 2.81, "rev-vdW-DF2": 3.99, "HSE06": 4.0}, {"member": "6.0 per nm², or 1 for each (1×1) cell of the unreconstructed face", "note": "Bonds cut: 2 Zn–O and 3 Zn–F. It had 2 of its 2 ligands, but by the net change it left 1 of those behind, and took 1 from other atoms.", "r²SCAN+rVV10": 3.74, "RPBE": 2.09, "rev-vdW-DF2": 3.1, "HSE06": 3.0}, {"member": "8.9 per nm², or 3/2 for each (1×1) cell of the unreconstructed face", "note": "Bonds cut: 2 Zn–O and 2 Zn–F. It had 2 of its 2 ligands already.", "r²SCAN+rVV10": 3.21, "RPBE": 1.69, "rev-vdW-DF2": 2.54, "HSE06": 2.59}], "agreement": {"margin": 0.03, "all methods": {"on_each_member's_sign": {"agree": 5, "disagree": 0}, "on_each_pair's_order": {"agree": 9, "disagree": 0, "too_close_to_tell": 1}}, "RPBE against r²SCAN+rVV10": {"on_each_member's_sign": {"agree": 5, "disagree": 0}, "on_each_pair's_order": {"agree": 9, "disagree": 0, "too_close_to_tell": 1}, "mean_difference": -1.65, "mean_absolute_difference_as_percent_of_the_mean_size": 42.8, "mean_absolute_difference_in_changes_between_members_as_percent_of_their_mean_size": 29.6}, "rev-vdW-DF2 against r²SCAN+rVV10": {"on_each_member's_sign": {"agree": 5, "disagree": 0}, "on_each_pair's_order": {"agree": 9, "disagree": 0, "too_close_to_tell": 1}, "mean_difference": -0.642, "mean_absolute_difference_as_percent_of_the_mean_size": 16.7, "mean_absolute_difference_in_changes_between_members_as_percent_of_their_mean_size": 16.2}, "HSE06 against r²SCAN+rVV10": {"on_each_member's_sign": {"agree": 5, "disagree": 0}, "on_each_pair's_order": {"agree": 9, "disagree": 0, "too_close_to_tell": 1}, "mean_difference": -0.664, "mean_absolute_difference_as_percent_of_the_mean_size": 17.2, "mean_absolute_difference_in_changes_between_members_as_percent_of_their_mean_size": 14.6}}}, {"quantity": "the energy to take off H₂O(g), in eV", "methods_and_checks": ["r²SCAN+rVV10. Each value is one local removal from the lowest structure that a search found, with ligands from within 5 Å. What stays behind was only relaxed, so a value is an upper bound, and can jump by several eV between members with the atom that was within reach and how well its hole heals. All the methods share those structures, so their agreement doesn't make such a jump a trend in etching. None has been checked against a measurement. RPBE, rev-vdW-DF2 and HSE06 are single points on the r²SCAN+rVV10 structures and lattice, and of those only rev-vdW-DF2 has dispersion. The cell keeps the untreated lattice, so a modified layer can be strained. Energies have no zero-point, thermal or spin–orbit terms, and none is a barrier."], "members": [{"member": "1.5 per nm², or 1/4 for each (1×1) cell of the unreconstructed face", "note": "Bonds cut: 3 Zn–O and 1 O–H. It had 1 of its 2 ligands, and took 1 from other atoms. With the rest in its lowest known form it would be 1.80 eV in r²SCAN+rVV10.", "r²SCAN+rVV10": 2.11, "RPBE": 1.42, "rev-vdW-DF2": 1.95, "HSE06": 1.88}, {"member": "3.0 per nm², or 1/2 for each (1×1) cell of the unreconstructed face", "note": "Bonds cut: 1 O–H and 3 Zn–O. It had 1 of its 2 ligands, and took 1 from other atoms.", "r²SCAN+rVV10": 1.77, "RPBE": 1.21, "rev-vdW-DF2": 1.67, "HSE06": 1.63}, {"member": "4.5 per nm², or 3/4 for each (1×1) cell of the unreconstructed face", "note": "Bonds cut: 1 Zn–O. It had 2 of its 2 ligands already.", "r²SCAN+rVV10": 1.67, "RPBE": 1.03, "rev-vdW-DF2": 1.5, "HSE06": 1.4}, {"member": "6.0 per nm², or 1 for each (1×1) cell of the unreconstructed face", "note": "Bonds cut: 1 Zn–O. It had 2 of its 2 ligands already.", "r²SCAN+rVV10": 1.55, "RPBE": 0.95, "rev-vdW-DF2": 1.37, "HSE06": 1.28}, {"member": "8.9 per nm², or 3/2 for each (1×1) cell of the unreconstructed face", "note": "Bonds cut: 1 Zn–O. It had 2 of its 2 ligands already.", "r²SCAN+rVV10": 0.87, "RPBE": 0.49, "rev-vdW-DF2": 0.83, "HSE06": 0.72}], "agreement": {"margin": 0.03, "all methods": {"on_each_member's_sign": {"agree": 5, "disagree": 0}, "on_each_pair's_order": {"agree": 10, "disagree": 0}}, "RPBE against r²SCAN+rVV10": {"on_each_member's_sign": {"agree": 5, "disagree": 0}, "on_each_pair's_order": {"agree": 10, "disagree": 0}, "mean_difference": -0.574, "mean_absolute_difference_as_percent_of_the_mean_size": 36.0, "mean_absolute_difference_in_changes_between_members_as_percent_of_their_mean_size": 25.9}, "rev-vdW-DF2 against r²SCAN+rVV10": {"on_each_member's_sign": {"agree": 5, "disagree": 0}, "on_each_pair's_order": {"agree": 10, "disagree": 0}, "mean_difference": -0.13, "mean_absolute_difference_as_percent_of_the_mean_size": 8.2, "mean_absolute_difference_in_changes_between_members_as_percent_of_their_mean_size": 13.0}, "HSE06 against r²SCAN+rVV10": {"on_each_member's_sign": {"agree": 5, "disagree": 0}, "on_each_pair's_order": {"agree": 10, "disagree": 0}, "mean_difference": -0.212, "mean_absolute_difference_as_percent_of_the_mean_size": 13.3, "mean_absolute_difference_in_changes_between_members_as_percent_of_their_mean_size": 14.1}}}]}